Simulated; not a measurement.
{"property": "how strain changes a point defect's energies", "host": "rutile GeO2", "formula": "GeO2", "defect": "Au on a site of Ge", "symbol": "Au_Ge", "method": "Plane-wave PAW DFT, in a supercell of 144 sites with one k-point away from Γ, Gaussian smearing of 0.01 eV and no symmetry, at 0 K and without vibrations, dispersion or spin–orbit coupling. Each charge starts from its own lowest site, structure and spin, which a search of many sites, rebonded shapes and random moves had found in r²SCAN and HSE06, without strain. HSE06 relaxed the atoms to 0.005 eV/Å without strain, and to 0.01 at each strain of the series. DD-r²SCAN and r²SCAN each moved the atoms again, without strain. Each method has its own lattice and elastic constants, and its cutoff's middle is 510 eV in HSE06, 570 eV in DD-r²SCAN and 570 eV in r²SCAN. DD-r²SCAN is a dielectric-dependent global hybrid on r²SCAN, whose 24.9% of exact exchange is the inverse of r²SCAN's optical permittivity. G₀W₀ gives only the slope of the host's gap, on r²SCAN's orbitals and lattice and among 4×4×4 k-points, and warned that its gap or screening isn't converged. Each relaxed cell was searched for lower electronic states, with an open shell's net spin held. A strained one starts from the unstrained structure and magnetic order, so another form may come lower under strain. Dipoles come from the stress less the perfect supercell's, averaged over the defect's own symmetry. Charged formation energies have Kumagai and Oba's correction, with r²SCAN's static permittivity and its slope in the strain. Their dipoles take the band edge's own slope, in place of the program's estimated offset.", "known_error": "Against measurements, and as a share of their mean size, HSE06 missed the volumes of 12 dopants in Si, Ge, GaAs and diamond by 20% on average, the pressure shifts of 16 levels in Si, Ge, GaAs and InP by 19%, and the traceless dipoles of 6 defects in Si and diamond by 26%, with every clear sign right. Most of those levels' shifts are largely the band's own. No other host was checked, and so no oxide or nitride.", "definitions": "Strain and stress are positive in tension. The conventional cell's a lies along x and its b in the plane of x and y, and tensors are listed as xx, yy, zz, yz, xz and xy. The elastic dipole is minus the formation energy's slope in the strain, with the atoms' chemical potentials fixed. The relaxation volume is that energy's slope in the pressure, where 1 Å³ is 6.24 meV/GPa. It's the crystal's change of volume at a fixed number of sites. An atom's listed neighbours are only its nearest, and may leave out bonds that are over about a tenth longer. A charged defect's values depend on where its electrons go, and have the Fermi level tied to the valence band's top unless they name the conduction band. Where a strain splits either edge, dipoles and slopes take its mean, while the series takes the highest valence state and the lowest conduction one. Under biaxial strain the crystal is a film on the named plane with a free face, and under uniaxial stress a bar along the named direction with free sides, both by linear elasticity. The values hold only for the printed form and its copies under the host's symmetry. Any form on an unlike site or along an unlike bond wasn't strained, though it can lie close in energy and have slopes of the other sign.", "notes": ["All the methods share a supercell and k-point that needn't have the host's symmetry. Where an unpaired electron has nearly equal orbitals to choose from, that can pick one or turn the dipole.", "In HSE06 a first series tipped the charge 0 into a form that is 0.04 eV lower even without strain, and all its values are for that form."], "host_crystal": {"space_group": "P4_2/mnm", "a_b_c_Å": {"HSE06": [4.408, 4.408, 2.861], "DD-r²SCAN": [4.369, 4.369, 2.844], "r²SCAN": [4.412, 4.412, 2.87]}, "volume_per_atom_Å3": {"HSE06": 9.27, "DD-r²SCAN": 9.05, "r²SCAN": 9.31}, "bulk_modulus_GPa": {"HSE06": 244, "DD-r²SCAN": 274, "r²SCAN": 241}, "elastic_constants_in_HSE06_GPa": {"C11": 330, "C12": 179, "C13": 183, "C33": 603, "C44": 158, "C66": 261}, "band_gap_eV": {"HSE06": 3.85, "DD-r²SCAN": 5.43, "r²SCAN": 2.5}, "gap_under_pressure_meV_per_GPa": {"HSE06": 52.8, "DD-r²SCAN": 52.1, "r²SCAN": 51.4, "G₀W₀": 64.3}, "dipole_to_add_per_unit_charge_for_the_conduction_band_in_HSE06_eV": [11.6, 11.6, 20.1, 0.0, 0.0, 0.0]}, "states": [{"charge": 1, "net_spin_μB": 0, "structure_in_HSE06": {"point_group_within_0.1_Å": "mmm", "in_words": "One Au has 6 O at 1.94 to 1.95 Å, and lies on a site of Ge, which in the perfect crystal has 6 neighbours at a mean 1.88 Å.", "nearest_atoms_Å": ["Au 0.00 0.00 0.00", "O -1.37 1.37 0.00", "O 1.37 -1.37 0.00", "O -0.86 -0.86 1.52", "O 0.86 0.86 1.52", "O -0.86 -0.86 -1.52", "O 0.86 0.86 -1.52"]}, "Bader_charges_and_volumes_in_HSE06": "Au +1.90 e and 11.1 Å³; the perfect host's Ge +2.64 e and 5.9 Å³; the perfect host's O -1.32 e and 11.0 Å³", "elastic_dipole_eV": {"HSE06": [7.4, 7.4, 14.2, 0.0, 0.0, 1.7], "DD-r²SCAN": [8.1, 8.1, 15.2, 0.0, 0.0, 1.6], "r²SCAN": [8.0, 8.0, 15.0, 0.0, 0.0, 1.2]}, "relaxation_volume_Å3": {"HSE06": 5.5, "DD-r²SCAN": 5.4, "r²SCAN": 6.1}, "relaxation_volume_with_the_Fermi_level_at_the_conduction_band_Å3": {"HSE06": 14.0, "DD-r²SCAN": 13.8, "r²SCAN": 14.3}, "slopes_of_the_formation_energy": {"meV_per_%_of_biaxial_strain": {"(0 0 1)": {"HSE06": -63, "DD-r²SCAN": -69, "r²SCAN": -69}}, "meV_per_%_of_strain_under_uniaxial_stress": {"[1 0 0]": {"HSE06": -17, "DD-r²SCAN": -18, "r²SCAN": -18}}}}, {"charge": 0, "net_spin_μB": 1, "structure_in_HSE06": {"point_group_within_0.04_Å": "mmm", "in_words": "One Au has 6 O at 1.97 to 2.08 Å, and lies on a site of Ge, which in the perfect crystal has 6 neighbours at a mean 1.89 Å. The largest moments, in μB, are 0.46 on Au, 0.16 on O and 0.16 on O.", "nearest_atoms_Å": ["Au 0.00 0.00 0.00", "O 0.88 -0.88 1.53", "O -0.88 0.88 -1.53", "O -0.88 0.88 1.53", "O 0.88 -0.88 -1.53", "O -1.47 -1.47 0.00", "O 1.47 1.47 0.00"]}, "Bader_charges_and_volumes_in_HSE06": "Au +1.69 e and 12.0 Å³", "elastic_dipole_eV": {"HSE06": [14.8, 14.8, 15.5, 0.0, 0.0, 5.2], "DD-r²SCAN": [16.1, 16.1, 16.6, 0.0, 0.0, 5.6], "r²SCAN": [15.1, 15.1, 16.1, 0.0, 0.0, 5.2]}, "relaxation_volume_Å3": {"HSE06": 9.8, "DD-r²SCAN": 9.5, "r²SCAN": 10.2}, "slopes_of_the_formation_energy": {"meV_per_%_of_biaxial_strain": {"(0 0 1)": {"HSE06": -202, "DD-r²SCAN": -221, "r²SCAN": -204}}, "meV_per_%_of_strain_under_uniaxial_stress": {"[1 0 0]": {"HSE06": -55, "DD-r²SCAN": -58, "r²SCAN": -54}}}}, {"charge": -1, "net_spin_μB": 2, "structure_in_HSE06": {"point_group_within_0.04_Å": "mmm", "in_words": "One Au has 6 O at 2.06 to 2.08 Å, and lies on a site of Ge, which in the perfect crystal has 6 neighbours at a mean 1.89 Å. The largest moments, in μB, are 1.03 on Au, 0.14 on O, 0.14 on O and 0.14 on O.", "nearest_atoms_Å": ["Au 0.00 0.00 0.00", "O -1.46 -1.46 0.00", "O 1.46 1.46 0.00", "O 0.91 -0.91 1.63", "O -0.91 0.91 -1.63", "O -0.91 0.91 1.63", "O 0.91 -0.91 -1.63"]}, "Bader_charges_and_volumes_in_HSE06": "Au +1.43 e and 13.0 Å³", "elastic_dipole_eV": {"HSE06": [16.9, 16.9, 25.5, 0.0, 0.0, 4.2], "DD-r²SCAN": [18.6, 18.6, 27.0, 0.0, 0.0, 4.5], "r²SCAN": [17.2, 17.2, 25.6, 0.0, 0.0, 4.2]}, "relaxation_volume_Å3": {"HSE06": 11.9, "DD-r²SCAN": 11.7, "r²SCAN": 12.3}, "relaxation_volume_with_the_Fermi_level_at_the_conduction_band_Å3": {"HSE06": 3.5, "DD-r²SCAN": 3.4, "r²SCAN": 4.1}, "slopes_of_the_formation_energy": {"meV_per_%_of_biaxial_strain": {"(0 0 1)": {"HSE06": -184, "DD-r²SCAN": -207, "r²SCAN": -187}}, "meV_per_%_of_strain_under_uniaxial_stress": {"[1 0 0]": {"HSE06": -51, "DD-r²SCAN": -54, "r²SCAN": -50}}}}], "levels": [{"transition": "(+1/0)", "above_the_valence_band_eV": {"HSE06": 1.94, "DD-r²SCAN": 2.54, "r²SCAN": 1.19}, "growth_of_its_distance_from_the_valence_band_meV_per_GPa": {"HSE06": 27, "DD-r²SCAN": 25, "r²SCAN": 26}, "growth_of_its_distance_from_the_conduction_band_meV_per_GPa": {"HSE06": 26, "DD-r²SCAN": 27, "r²SCAN": 26}}, {"transition": "(0/-1)", "above_the_valence_band_eV": {"HSE06": 2.7, "DD-r²SCAN": 3.19, "r²SCAN": 1.91}, "growth_of_its_distance_from_the_valence_band_meV_per_GPa": {"HSE06": 13, "DD-r²SCAN": 14, "r²SCAN": 13}, "growth_of_its_distance_from_the_conduction_band_meV_per_GPa": {"HSE06": 39, "DD-r²SCAN": 38, "r²SCAN": 38}}], "agreement_of_the_methods": "Each of the defect's volumes and slopes has 3 methods. Of the 15 that aren't close to zero, they agree on every sign, and their range is a median 7% of the largest size. They agree on the order of the charges' volumes.", "series_in_HSE06": {"hydrostatic_pressure": {"volume_change_%": [-1.5, 0.0, 1.5], "pressure_GPa": [3.84, 0.0, -3.49], "band_gap_eV": [4.052, 3.854, 3.665], "charge_+1": {"change_in_formation_energy_meV": [129, 0, -125], "the_same_at_the_conduction_band_meV": [328, 0, -314], "mean_distance_from_Au_to_its_6_nearest_O_Å": [1.94, 1.947, 1.955]}, "charge_0": {"change_in_formation_energy_meV": [228, 0, -218], "mean_distance_from_Au_to_its_6_nearest_O_Å": [1.996, 2.005, 2.014]}, "charge_-1": {"change_in_formation_energy_meV": [280, 0, -267], "mean_distance_from_Au_to_its_6_nearest_O_Å": [2.064, 2.073, 2.083]}, "(+1/0)_above_the_valence_band_eV": [2.038, 1.938, 1.845], "(0/-1)_above_the_valence_band_eV": [2.754, 2.703, 2.655]}, "biaxial_strain_on_(0 0 1)": {"strain_%": [-2.0, -1.0, 0.0, 1.0, 2.0], "stress_GPa": [-8.97, -4.23, 0.0, 3.73, 6.98], "volume_change_per_unit_strain": 1.39, "band_gap_eV": [4.126, 3.977, 3.854, 3.756, 3.685], "rise_of_the_valence_top_beyond_its_mean_slope_meV": [-15, -4, 0, -4, -15], "charge_+1": {"change_in_formation_energy_meV": [140, 67, 0, -60, -114], "the_same_at_the_conduction_band_meV": [412, 190, 0, -158, -282], "mean_distance_from_Au_to_its_6_nearest_O_Å": [1.935, 1.941, 1.947, 1.953, 1.958]}, "charge_0": {"change_in_formation_energy_meV": [442, 212, 0, -191, -361], "mean_distance_from_Au_to_its_6_nearest_O_Å": [1.99, 1.997, 2.005, 2.012, 2.019]}, "charge_-1": {"change_in_formation_energy_meV": [427, 200, 0, -170, -310], "mean_distance_from_Au_to_its_6_nearest_O_Å": [2.057, 2.065, 2.073, 2.081, 2.088]}, "(+1/0)_above_the_valence_band_eV": [2.241, 2.083, 1.938, 1.808, 1.691], "(0/-1)_above_the_valence_band_eV": [2.688, 2.691, 2.703, 2.724, 2.754]}, "uniaxial_stress_along_[1 0 0]": {"strain_%": [-1.0, 0.0, 1.0], "stress_GPa": [-2.19, 0.0, 2.19], "volume_change_per_unit_strain": 0.38, "band_gap_eV": [3.891, 3.854, 3.829], "rise_of_the_valence_top_beyond_its_mean_slope_meV": [-7, 0, -6], "charge_+1": {"change_in_formation_energy_meV": [8, 0, -26], "the_same_at_the_conduction_band_meV": [46, 0, -51], "mean_distance_from_Au_to_its_6_nearest_O_Å": [1.946, 1.947, 1.949]}, "charge_0": {"change_in_formation_energy_meV": [52, 0, -59], "mean_distance_from_Au_to_its_6_nearest_O_Å": [2.003, 2.005, 2.007]}, "charge_-1": {"change_in_formation_energy_meV": [54, 0, -48], "mean_distance_from_Au_to_its_6_nearest_O_Å": [2.071, 2.073, 2.075]}, "(+1/0)_above_the_valence_band_eV": [1.982, 1.938, 1.905], "(0/-1)_above_the_valence_band_eV": [2.706, 2.703, 2.714]}}, "run_times": ["HSE06 relaxation and search for lower states of the perfect supercell, in the DFT code (144 atoms): 21 s on one H200.", "HSE06 relaxation and search for lower states, in the DFT code, 4 runs (144 atoms): 26 to 35 s each on one H100.", "HSE06 relaxations and searches for lower states under strain of the perfect supercell, in the DFT code, 2 runs (144 atoms): 35 to 42 s each on one H200.", "HSE06 relaxations and searches for lower states under strain of the perfect supercell, in the DFT code (144 atoms): 75 s on one H100.", "HSE06 relaxations and searches for lower states under strain, in the DFT code, 4 runs (144 atoms): 140 to 185 s each on one H100.", "DD-r²SCAN relaxation and search for lower states of the perfect supercell, in the DFT code (144 atoms): 28 s on one H200.", "DD-r²SCAN relaxation and search for lower states, in the DFT code, 3 runs (144 atoms): 42 to 50 s each on one H100.", "r²SCAN relaxation and search for lower states of the perfect supercell, in the DFT code (144 atoms): 155 s on 8 vCPUs (Intel Xeon).", "r²SCAN relaxation and search for lower states, in the DFT code, 3 runs (144 atoms): 229 to 708 s each on 8 vCPUs (AMD EPYC, Intel Xeon)."]}